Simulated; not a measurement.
{"title": "Diffusion of Ti through Nb₂N, as an interstitial", "series": ["Guests in Nb₂N, between the sites", "Ti in conducting nitrides, between the sites"], "method": "Plane-wave PAW DFT in our DFT code, in a neutral periodic cell of the ideal crystal, of fixed size, at 0 K, with no zero-point energy or spin–orbit coupling. The learned potential PET-OMat-S 1.0 proposed starting structures, and gives none of the values. r²SCAN relaxed them with quicker settings: a 2×2×2 k-mesh, a smearing of 0.2 eV, coarser grids, larger cores for a host's late metals, and plane waves that fade out around 390 eV. r²SCAN's energies are single points at those structures, on a 6×6×6 mesh (interpolated from a coarser one) with that cutoff at 510 eV and a search for lower electronic and magnetic states, and are extrapolated from a smearing of 0.1 eV to none. PBEsol, RPBE and optB86b-vdW gave single points on the coarse mesh, with spin only where r²SCAN has moments and with those structures stretched to each one's own lattice, and take r²SCAN's correction for the mesh. HSE06 did likewise at r²SCAN's lattice, for r²SCAN's lowest form and highest saddle alone, though a hybrid on so coarse a mesh is unreliable in a conductor.", "search": "The potential found 26 forms and tried 73 paths between them. r²SCAN then made 33 relaxations, screened the saddles that could matter by single points, and made 19 climbing-image elastic bands, from bent starts. No saddle's vibrations were calculated. The search lets the guest push out a host atom that stays near, but adds no other defect to the ideal crystal. This is diffusion through the perfect lattice, while in a real film grain boundaries are often much faster.", "definitions": "The migration barrier is the highest saddle of the lowest path found on which the guest can travel without end, over the defect's lowest form. The highest saddle over the guest's own element is the solution energy plus the barrier. The guest comes from hexagonal close-packed Ti. A relaxation volume is by how much the defect would swell the crystal at a fixed shape (which the bulk modulus also assumes), and directions are on the conventional cell's three axes.", "known_errors": "Interstitials' barriers in compounds haven't been checked against measurements. In tests, a final mesh 1.6 times as dense moved 9 barriers by 0.01 eV on average (0.4% of their size, and 0.03 eV at most), and 21 vacancies' formation energies by 0.03 eV on average (1.4% of their size, and 0.13 eV at most). Cells of twice the size moved 14 barriers by 0.09 eV on average (3.0% of their size, and 0.39 eV at most), and 12 vacancies' formation energies by 0.07 eV on average (2.3% of their size, and 0.29 eV at most). VASP in our DFT code's place moved 7 barriers by 0.01 eV on average (0.3% of their size, and 0.02 eV at most), and 4 vacancies' formation energies by 0.01 eV on average (0.3% of their size, and 0.02 eV at most). The search can miss a lower path or form. Of 53 routes that a test searched again, twice as hard and with other potentials, 4 ended with a saddle or a resting form over 0.1 eV lower, and 2 with one that much higher, by up to 23% of the barrier. ", "host": {"name": "Nb₂N", "structure": "ε-Fe₂N type, a hexagonal metal with half its octahedral holes filled", "space_group": "P-31m (162)", "r²SCAN lattice constants, Å": [5.304, 5.304, 4.977], "r²SCAN bulk modulus, GPa": 270, "supercell": "108 sites, at least 11.72 Å from their images", "formation energy, eV per atom": {"r²SCAN": -1.05, "PBEsol": -1.07, "RPBE": -0.81, "optB86b-vdW": -1.05}, "r²SCAN mean Bader charges, e": {"Nb": 0.89, "N": -1.78}, "r²SCAN chemical potentials, in eV from the pure elements'": {"Nb-rich": {"Nb": 0.0, "N": -3.15}, "N-rich": {"Nb": -1.58, "N": 0.0}}}, "values": {"migration barrier, eV": {"r²SCAN": 0.72, "PBEsol": 0.63, "RPBE": 0.63, "optB86b-vdW": 0.64}, "solution energy, eV": {"r²SCAN": 5.89, "PBEsol": 5.96, "RPBE": 5.91, "optB86b-vdW": 5.76}, "highest saddle over the guest's own element, eV": {"r²SCAN": 6.62, "PBEsol": 6.59, "RPBE": 6.54, "optB86b-vdW": 6.4}, "directions": "That barrier is for travel within the (0 0 1) plane or any equivalent.", "migration barrier in all three dimensions, eV": {"r²SCAN": 0.73, "PBEsol": 0.69, "RPBE": 0.63, "optB86b-vdW": 0.7, "HSE06": 0.83}, "agreement": "r²SCAN, PBEsol, RPBE and optB86b-vdW put the migration barrier from 0.63 to 0.72 eV, a spread of 12% of r²SCAN's value."}, "rates": {"about": "Each is log₁₀ of a rate in s⁻¹, as ν exp(−E/kT) with that functional's energy. ν is 5.9 THz, the frequency in a sine-shaped well of the limiting hop's r²SCAN height, length and mass. That leaves out the entropy and the number of equivalent hops, which can add two or more decades, and an error of 0.1 eV is 0.75 decades at 400 °C.", "one interstitial's passages over the highest saddle": {"100 °C": {"r²SCAN": 3.0, "PBEsol": 4.2, "RPBE": 4.2, "optB86b-vdW": 4.1}, "400 °C": {"r²SCAN": 7.4, "PBEsol": 8.0, "RPBE": 8.0, "optB86b-vdW": 8.0}, "800 °C": {"r²SCAN": 9.4, "PBEsol": 9.8, "RPBE": 9.8, "optB86b-vdW": 9.8}}}, "the lowest form, in r²SCAN": {"form": "The guest lies off the sites, 0.77 Å from the nearest. Empty or shared sites: N (0.8 Å from the guest), Nb (1.6 Å from the guest). An atom of N (2.3 Å from the guest) lies off the sites, 2.15 Å from an atom of Nb. An atom of Nb (2.3 Å from the guest) lies off the sites, 2.07 Å from an atom of N.", "guest's nearest atoms' distances, Å": {"N": [2.22, 2.31], "Nb": [2.3, 2.36, 2.52, 2.54, 2.72, 2.8]}, "guest's Bader charge, e": 0.48, "guest's Bader volume, Å³": 11.7, "guest's moment, μB": 0.0, "relaxation volume, Å³": 18.4, "atoms around the guest (x y z from it, Å)": "N 1.90 1.13 0.10; Nb 1.58 -0.12 -1.67; N -0.63 -0.32 -2.20; Nb 0.55 1.37 1.84; Nb -1.78 1.26 -1.26; Nb 0.16 -2.05 1.49; Nb -1.54 -1.94 -1.11; Nb -2.43 -0.30 1.35; Nb 1.04 2.71 -1.10; Nb 2.81 -0.40 1.31"}, "the highest saddle, in r²SCAN": {"on a hop in which": "the guest moves 1.11 Å", "guest's nearest atoms' distances, Å": {"N": [2.12, 2.44], "Nb": [2.19, 2.28, 2.42, 2.71]}, "guest's Bader charge, e": 0.57, "guest's Bader volume, Å³": 10.8, "guest's moment, μB": 0.0, "relaxation volume, Å³": 17.1, "atoms around the guest (x y z from it, Å)": "N -0.42 0.90 1.87; Nb -1.83 -0.74 0.94; Nb 1.87 1.22 0.49; Nb 0.75 -0.64 -2.21; N 2.27 -0.62 -0.63; Nb 1.47 -2.20 0.59; Nb -1.24 2.44 0.65; N -0.41 -2.17 1.88; Nb -2.09 0.86 -1.84; Nb 0.50 2.42 -1.87; Nb 0.52 -0.59 3.05; N -3.15 -0.62 -0.67; N -0.36 0.92 -3.20; Nb -2.09 -2.12 -1.82"}, "path": {"about": "Energies here are r²SCAN's with the quicker settings, over form A, which is the lowest with the final ones. These hops can be repeated without end, and each round advances the guest by 2.65 Å along [1 0 0] on average.", "forms": {"A": {"energy, eV": 0.0, "form": "The guest lies off the sites, 0.77 Å from the nearest. Empty or shared sites: N (0.8 Å from the guest), Nb (1.6 Å from the guest). An atom of N (2.3 Å from the guest) lies off the sites, 2.15 Å from an atom of Nb. An atom of Nb (2.3 Å from the guest) lies off the sites, 2.07 Å from an atom of N."}, "B": {"energy, eV": 0.34, "form": "The guest lies off the sites, 1.56 Å from the nearest. Empty or shared site: Nb (1.6 Å from the guest). An atom of Nb (2.3 Å from the guest) lies off the sites, 2.06 Å from an atom of N."}, "C": {"energy, eV": 0.58, "form": "The guest lies off the sites, 2.15 Å from the nearest."}, "D": {"energy, eV": 0.56, "form": "The guest lies off the sites, 1.36 Å from the nearest. Empty or shared site: Nb (1.4 Å from the guest). An atom of Nb (2.2 Å from the guest) lies off the sites, 2.03 Å from an atom of N."}, "E": {"energy, eV": 0.35, "form": "The guest lies off the sites, 1.1 Å from the nearest. Empty or shared site: Nb (1.1 Å from the guest). An atom of Nb lies off the sites, 2.05 Å from the guest."}}, "hops": [{"from": "B", "to": "C", "in which": "the guest moves 0.75 Å", "top, eV": 0.61}, {"from": "C", "to": "B", "in which": "the guest moves 0.75 Å", "top, eV": 0.61}, {"from": "B", "to": "D", "in which": "an atom of Nb moves 1.12 Å", "top, eV": 0.72}, {"from": "D", "to": "E", "in which": "the guest moves 1.11 Å", "top, eV": 0.77}, {"from": "E", "to": "D", "in which": "the guest moves 1.11 Å", "top, eV": 0.77}, {"from": "D", "to": "B", "in which": "an atom of Nb moves 1.12 Å", "top, eV": 0.72}]}, "run_times": ["r²SCAN relaxation of the perfect supercell, in our DFT code (108 atoms): 61 s on 16 vCPUs (AMD EPYC).", "r²SCAN single points at the full cutoff, on the fine mesh with a search for lower electronic states, and on the coarse mesh, in our DFT code, 6 runs (108 to 109 atoms): 679 to 3,931 s each on 16 vCPUs (AMD EPYC, Intel Xeon).", "single points in PBEsol, RPBE, optB86b-vdW, in our DFT code, 2 runs (108 to 109 atoms): 146 to 1,409 s each on 8 vCPUs (AMD EPYC).", "relaxations of a reference crystal or molecule in each functional, in our DFT code, 8 runs (1 to 9 atoms): 7 to 87 s each on 8 vCPUs (AMD EPYC).", "a search for forms and paths with the learned potential PET-OMat-S 1.0, which only proposes structures (109 atoms): 740 s on 8 vCPUs (AMD EPYC).", "a stretch of the search for the lowest path, which is many r²SCAN relaxations and elastic bands, in our DFT code, 5 runs (109 atoms): 1,449 to 4,542 s each on 16 vCPUs (AMD EPYC, Intel Xeon).", "single points in HSE06, in our DFT code (109 atoms): 53 s on one H100."]}